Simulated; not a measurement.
{"property": "segregation of a dopant, solute or vacancy to a planar fault", "host": "InN", "host_structure": "wurtzite", "fault": "inversion domain boundary of the type IDB* on (1 0 -1 0)", "guest": "Ca on a site of In, at a charge of −1", "series": ["Guests on sites of In at the inversion domain boundary of the type IDB* on (1 0 -1 0) in wurtzite InN"], "definition": "A segregation energy is that of the cell with the guest at a site, less that with it at the reference, 8.2 Å from the fault's middle. A negative one means that the fault binds the guest. The two elements change places across the boundary, and one side is shifted by c/2, so that as built no like atoms bond. The cell has a uniform background of opposite charge, and no free carriers. The record is for this charge alone, which needn't be the stable one.", "method": "r²SCAN, with plane waves and PAW, in a fixed periodic cell of 288 sites, in which the faults lie 18 Å apart and the guest 10.6 Å from its images. The learned potential PET-MAD, which knows no charge, relaxed 24 starts, with the guest or its neighbours pushed off each site. r²SCAN relaxed every atom, from each ideal site, shaken and without symmetry. The plane waves faded out smoothly about a cutoff of 510 eV, with Gaussian smearing of 0.01 eV, and energies are taken to zero width. The k-mesh was 2×2×1, shifted off Γ. The DFT code's search for lower electronic states ran on each final structure, and included magnetic ones. HSE06 and PBEsol repeated the main sites as single points on r²SCAN's structures, at 480 and 480 eV. The structures were scaled by 0.998 for PBEsol, which brings the pure host to that functional's own volume. There is no spin–orbit coupling, and no vibration or temperature. Neighbours are listed out to 2.64 Å, or to 1.22 times the nearest one's distance if that is more.", "known_errors": "No segregation energy has been checked against a measurement. Wider or longer cells moved ten guests' energies by 0.003 eV (3%) on average, and at most by 0.019. A search with about three times the starts, and harder shakes, changed one of 32 cases drawn at random by over 0.01 eV: an interstitial H, by 0.08. None of those guests had a lone pair.", "segregation_energy_on_the_site_nearest_the_fault's_middle_eV": {"r2SCAN": -0.096, "HSE06": -0.086, "PBEsol": -0.095}, "agreement": "The methods agree on the sign. They span 0.01, or 11% of their mean size.", "sites": [{"height_ang": -1.08, "segregation_energy_eV": {"r2SCAN": -0.096, "HSE06": -0.086, "PBEsol": -0.095}, "r2SCAN": {"without_the_guest": {"neighbours_ang": "2 N at 2.145, 1 N at 2.161, 1 N at 2.207", "bader_charge_e": 1.55}, "neighbours_ang": "2 N at 2.284, 1 N at 2.298, 1 N at 2.381", "move_off_the_site_ang": 0.08, "bader_charge_e": 1.48, "gap_on_a_mesh_that_misses_the_band_edges_eV": 1.04}}, {"height_ang": -2.07, "segregation_energy_eV": {"r2SCAN": 0.097, "HSE06": 0.102, "PBEsol": 0.089}, "r2SCAN": {"without_the_guest": {"neighbours_ang": "2 N at 2.141, 2 N at 2.167", "bader_charge_e": 1.56}, "neighbours_ang": "2 N at 2.271, 1 N at 2.307, 1 N at 2.314", "move_off_the_site_ang": 0.02, "bader_charge_e": 1.47, "gap_on_a_mesh_that_misses_the_band_edges_eV": 1.01}}, {"height_ang": -4.13, "segregation_energy_eV": {"r2SCAN": -0.028}, "r2SCAN": {"without_the_guest": {"neighbours_ang": "2 N at 2.159, 2 N at 2.167", "bader_charge_e": 1.55}, "neighbours_ang": "2 N at 2.295, 1 N at 2.313, 1 N at 2.318", "move_off_the_site_ang": 0.05, "bader_charge_e": 1.48, "gap_on_a_mesh_that_misses_the_band_edges_eV": 1.05}}, {"height_ang": -5.15, "segregation_energy_eV": {"r2SCAN": 0.015}, "r2SCAN": {"without_the_guest": {"neighbours_ang": "3 N at 2.161, 1 N at 2.171", "bader_charge_e": 1.55}, "neighbours_ang": "2 N at 2.294, 1 N at 2.307, 1 N at 2.320", "move_off_the_site_ang": 0.03, "bader_charge_e": 1.47, "gap_on_a_mesh_that_misses_the_band_edges_eV": 1.04}}, {"height_ang": -7.2, "segregation_energy_eV": {"r2SCAN": -0.006}, "r2SCAN": {"without_the_guest": {"neighbours_ang": "3 N at 2.162, 1 N at 2.170", "bader_charge_e": 1.55}, "neighbours_ang": "2 N at 2.295, 1 N at 2.307, 1 N at 2.319", "move_off_the_site_ang": 0.04, "bader_charge_e": 1.47, "gap_on_a_mesh_that_misses_the_band_edges_eV": 1.06}}, {"height_ang": -8.22, "role": "the reference", "stands_at_eV": 0.0, "r2SCAN": {"without_the_guest": {"neighbours_ang": "3 N at 2.161, 1 N at 2.171", "bader_charge_e": 1.55}, "neighbours_ang": "2 N at 2.295, 1 N at 2.306, 1 N at 2.320", "move_off_the_site_ang": 0.04, "bader_charge_e": 1.47, "gap_on_a_mesh_that_misses_the_band_edges_eV": 1.06}}], "clean_fault_r2SCAN": {"energy_mJ_per_m2": 209, "expansion_along_the_normal_ang": 0.058, "volume_for_each_site_ang3": 15.64}, "perfect_crystal_r2SCAN": {"space_group": "P6_3mc (186)", "unstrained_cell_to_which_the_indices_refer": {"a_ang": 3.548, "b_ang": 3.548, "c_ang": 5.722, "alpha": 90.0, "beta": 90.0, "gamma": 120.0}, "bulk_modulus_at_fixed_shape_and_sites_GPa": 140, "unstrained_gap_eV": 0.08}, "structures_r2SCAN": {"about": "The atoms are those nearest the guest, in Å from it, with z along the fault's normal.", "cell_ang": [[10.643, 0.0, 0.0], [0.0, 11.444, 0.0], [0.0, 0.0, 36.984]], "at_a_height_of_-1.08_ang": ["Ca 0.000 0.000 0.000", "N -1.888 0.646 -1.112", "N 1.888 0.646 -1.111", "N 0.000 -0.113 2.295", "N 0.000 -2.381 0.012", "In 0.000 -2.274 2.141", "N 0.000 3.421 -0.037", "In -1.798 2.768 -1.040", "In 1.798 2.768 -1.040", "In 3.548 -0.069 -0.040", "In -3.548 -0.070 -0.040", "In -1.795 -0.090 -3.089", "In 1.795 -0.090 -3.089", "In -1.760 -2.953 -1.002", "In 1.760 -2.953 -1.002", "In -1.778 0.575 3.166", "In 1.778 0.575 3.166"], "at_the_reference": ["Ca 0.000 0.000 0.000", "N 1.882 0.706 1.109", "N -1.881 0.706 1.109", "N 0.000 0.708 -2.195", "N 0.000 -2.320 0.007", "In 0.000 2.834 -2.063", "N 0.000 3.508 0.007", "In 1.791 2.832 1.044", "In -1.791 2.832 1.044", "In 0.000 -2.906 -2.032", "In 3.546 -0.024 0.024", "In -3.546 -0.024 0.024", "In 1.765 -2.908 1.028", "In -1.765 -2.909 1.028", "In 1.769 -0.025 -3.090", "In -1.768 -0.025 -3.090", "In 1.795 -0.024 3.090", "In -1.795 -0.024 3.091"]}, "run_times": ["r²SCAN relaxation of the perfect crystal, in the DFT code (4 atoms): 14 s on 8 vCPUs (AMD EPYC).", "a search of a boundary's structures on the learned potential PET-MAD (48 atoms): 53 s on 16 vCPUs (AMD EPYC).", "r²SCAN relaxation of a fault, with single points of it and of the perfect crystal, in the DFT code (48 atoms): 321 s on 16 vCPUs (AMD EPYC).", "a search of a guest's sites and forms on the learned potential PET-MAD (288 atoms): 123 s on 16 vCPUs (Intel Xeon).", "r²SCAN runs of the wide cell without a guest, in the DFT code, 2 runs (288 atoms): 43 to 540 s each on 16 vCPUs (AMD EPYC, Intel Xeon).", "r²SCAN relaxation and single point of a guest at one site, in the DFT code, 4 runs (288 atoms): 448 to 1,062 s each on 32 vCPUs (AMD EPYC, Intel Xeon).", "r²SCAN relaxation and single point of a guest at one site, in the DFT code (288 atoms): 2,723 s on 16 vCPUs (Intel Xeon).", "r²SCAN relaxation and single point of a guest at one site, in the DFT code (288 atoms): 30 s on one H100.", "HSE06 single points on r²SCAN's structures, in the DFT code (288 atoms): 141 s on one H100.", "PBEsol search for the perfect crystal's volume, in the DFT code (4 atoms): 5 s on 8 vCPUs (AMD EPYC).", "PBEsol single points on r²SCAN's structures, in the DFT code, 3 runs (288 atoms): 686 to 1,267 s each on 16 vCPUs (AMD EPYC 9755)."]}